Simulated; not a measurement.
{"series": "Adsorption of the chlorosilanes on amorphous Si₃N₄ with 4.3 NH₂ and 4.3 NH per nm², beyond DFT", "what_changes": "the number of Cl", "about": "These values are gathered from the members' own records, and the series may have further members that aren't given here. A pair of members is compared in the methods that have both. The methods disagree on it if two put it in opposite orders, each by more than any stated margin, and it's otherwise too close to tell if one is within that margin. Signs are counted likewise. A percentage is null where the mean size is within the margin. Agreement between methods doesn't show that they're right.", "quantities": [{"quantity": "adsorption energy, in eV", "methods_and_checks": ["Plane-wave PAW DFT, with one adsorbate in a periodic slab's cell. A learned potential proposed the poses, r²SCAN+rVV10 relaxed the best, and the other functionals took its lowest structure, which they relaxed again on metals and left as it was elsewhere, so another form may be lower in them. Each value is for the lowest structure found in which the adsorbate stays whole, counted from the clean slab and the free adsorbate, and is negative for binding. A member that reacted in every start, or in effect in its lowest structure, is missing. Reactions weren't searched for and no barrier was calculated, so a member with no remark on a lower product may be only metastable too. Members can also differ in their cell, as each one's coverage shows, and unlike surfaces in their slab's thickness and in how fully they're ended. The methods beyond DFT are single points on r²SCAN+rVV10's structures. The RPA takes the whole slab and PBEsol's orbitals, and rSE adds renormalised single excitations. A CCSD(T)-corrected value is RPA+rSE's on the slab, or failing that r²SCAN+rVV10's, plus CCSD(T)'s difference from it on a capped cluster."], "members": [{"member": "SiH4", "note": "0.9 per nm²; no bond to the surface; counted from a metastable form of the clean slab; in r²SCAN+rVV10 its class is unchecked against measurements; in CCSD(T) its class is unchecked against measurements", "CCSD(T)-corrected": -0.32, "RPA+rSE": -0.35, "RPA": -0.23, "r²SCAN+rVV10": -0.37, "rev-vdW-DF2": -0.34, "RPBE-D3": -0.39, "HSE06-D3": -0.48, "ωB97M-V": -0.42}, {"member": "SiCl4", "note": "0.9 per nm²; Si bonded to the surface's N at 1.70 Å, hydrogen-bonded, with 1 N–H bond of the slab opened; counted from a metastable form of the clean slab; in r²SCAN+rVV10 its class is unchecked against measurements; in RPA+rSE its class is unchecked against measurements", "RPA+rSE": -1.01, "RPA": -0.79, "r²SCAN+rVV10": -1.07, "rev-vdW-DF2": -1.02, "RPBE-D3": -0.95, "HSE06-D3": -1.34, "ωB97M-V": -1.14}], "agreement": {"margin": 0.05, "all methods": {"on_each_member's_sign": {"agree": 2, "disagree": 0}, "on_each_pair's_order": {"agree": 1, "disagree": 0}}, "RPA against RPA+rSE": {"on_each_member's_sign": {"agree": 2, "disagree": 0}, "on_each_pair's_order": {"agree": 1, "disagree": 0}, "mean_difference": 0.17, "mean_absolute_difference_as_percent_of_the_mean_size": 25.0, "mean_absolute_difference_in_changes_between_members_as_percent_of_their_mean_size": 15.2}, "r²SCAN+rVV10 against RPA+rSE": {"on_each_member's_sign": {"agree": 2, "disagree": 0}, "on_each_pair's_order": {"agree": 1, "disagree": 0}, "mean_difference": -0.04, "mean_absolute_difference_as_percent_of_the_mean_size": 5.9, "mean_absolute_difference_in_changes_between_members_as_percent_of_their_mean_size": 6.1}, "rev-vdW-DF2 against RPA+rSE": {"on_each_member's_sign": {"agree": 2, "disagree": 0}, "on_each_pair's_order": {"agree": 1, "disagree": 0}, "mean_difference": 0.0, "mean_absolute_difference_as_percent_of_the_mean_size": 1.5, "mean_absolute_difference_in_changes_between_members_as_percent_of_their_mean_size": 3.0}, "RPBE-D3 against RPA+rSE": {"on_each_member's_sign": {"agree": 2, "disagree": 0}, "on_each_pair's_order": {"agree": 1, "disagree": 0}, "mean_difference": 0.01, "mean_absolute_difference_as_percent_of_the_mean_size": 7.4, "mean_absolute_difference_in_changes_between_members_as_percent_of_their_mean_size": 15.2}, "HSE06-D3 against RPA+rSE": {"on_each_member's_sign": {"agree": 2, "disagree": 0}, "on_each_pair's_order": {"agree": 1, "disagree": 0}, "mean_difference": -0.23, "mean_absolute_difference_as_percent_of_the_mean_size": 33.8, "mean_absolute_difference_in_changes_between_members_as_percent_of_their_mean_size": 30.3}, "ωB97M-V against RPA+rSE": {"on_each_member's_sign": {"agree": 2, "disagree": 0}, "on_each_pair's_order": {"agree": 1, "disagree": 0}, "mean_difference": -0.1, "mean_absolute_difference_as_percent_of_the_mean_size": 14.7, "mean_absolute_difference_in_changes_between_members_as_percent_of_their_mean_size": 9.1}}}]}